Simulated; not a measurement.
{"material": "Ia-3 Sc₂O₃(100) on Fm-3m CaO(100)", "family": "junctions of semiconductors and insulators", "design": {"substrate": "CaO", "film": "Sc2O3", "fit": 1}, "method": "One abrupt interface between two stoichiometric slabs in vacuum, at 0 K, with the film strained to the substrate. Indices are on the axes of each space group's standard setting. Each crystal was relaxed beforehand in r²SCAN+rVV10 in VASP. The learned potential PET-MAD ranked its faces and endings, and with D3 chose the arrangement, and but for magnetic metals and some other magnets set the film's thinning and inner displacements and each slab's far face, which DFT holds as they are. r²SCAN+rVV10 in our DFT code (PAW, 480 eV, dipole correction) relaxed up to 6 Å on each side of the interface, and the same atoms of each slab alone, for up to three pairs of endings. The values are those of the pair with the highest work of separation less the cost of its two cuts, which is the potential's less what the bare slabs gain in DFT. Band edges are those of the unstrained bulk crystals in HSE06, plus any spin–orbit shift from r²SCAN in VASP, lined up by the atoms' potentials in each slab's middle, and followed to the interface along any field there.", "check_against_measurements": {"summary": "The valence offsets were compared with published measurements on 103 pairs, whatever face was measured, and the conduction offsets on 40, many of them derived from measured gaps. They were 0.91 and 0.93 eV off (root mean square). Half of the valence offsets were within 0.38 eV, but 19 missed by over 1 eV, and the worst by 3.9 eV. Sorted afterwards, those with a face that is said to be made neutral by a partly filled plane, or with a warning of a field, did no better than predicting no change, and those with a gap of over 6 eV were about 1.2 eV off. The work and the dipole are unchecked. About a fifth of the library was added after this comparison: most of its magnets, ordered alloys and semimetals, every crystal of over 24 atoms, and those with Pr, Nd or a noble gas.", "properties": {"valence offset": {"bar": "missed, with a mean error in a change of 0.92 eV, against a bar of 0.35 and 1.76 for predicting no change", "least_change_taken_as_resolved": "0.95 eV"}, "conduction offset": {"bar": "missed, with a mean error in a change of 0.70 eV, against a bar of 0.35 and 1.42 for predicting no change", "least_change_taken_as_resolved": "0.95 eV"}}}, "known_limit": "Our DFT code often warns that a k-mesh, which is shifted off Γ, lacks the crystal's symmetry. For 107 bulk crystals with that warning, the HSE06 gaps were within 0.1 eV of VASP's. Its effect on the slabs is untested.", "warnings": ["Only those faces of Sc₂O₃ that have small cells were tried, so it may have one of lower energy.", "Nothing tests how far the two crystals would react in time, or whether this interface could be grown. Other faces, endings or oxygen contents can give very different values."], "caution": "Some of these results are doubtful; see the notes after them.", "substrate": {"formula": "CaO", "space_group": "Fm-3m", "lattice_lengths_A": [4.793, 4.793, 4.793], "face": "(100)", "cells_in_the_ending": 1, "outer_planes_before_relaxing": "CaO, CaO at 2.4 Å", "on_the_relaxed_bare_face": "each element's outermost atom lies at a depth of 0.0 Å for Ca and 0.0 Å for O", "hse06_gap_eV": 5.31, "r2scan_rvv10_gap_without_spin_orbit_coupling_eV": 4.16, "spin_orbit_coupling_included": false, "bare_ionisation_energy_eV": 5.2, "bare_electron_affinity_eV": -0.12}, "film": {"formula": "Sc2O3", "space_group": "Ia-3", "lattice_lengths_A": [9.841, 9.841, 9.841], "face": "(100)", "cells_in_the_ending": 1, "outer_planes_before_relaxing": "O, Sc₂ at 1.2 Å, Sc₂ at 1.5 Å, O₇ at 2.3 Å (the cut goes through a plane of O₈, and leaves it partly filled, with O)", "on_the_relaxed_bare_face": "each element's outermost atom lies at a depth of 0.0 Å for O and 1.0 Å for Sc", "note": "The lattice lengths are the unstrained crystal's, and the bare levels the strained film's.", "hse06_gap_eV": 5.69, "r2scan_rvv10_gap_without_spin_orbit_coupling_eV": 4.42, "spin_orbit_coupling_included": false, "bare_ionisation_energy_eV": 6.77, "bare_electron_affinity_eV": 1.08}, "fit": "1 cell of Sc₂O₃(100) on 8 of CaO(100), with [010] along [001], in 91.9 Å² and 288 atoms; the film is strained by −2.6% and −2.6% in the plane and +2.3% along its normal", "values": {"valence_offset_eV": -0.62, "conduction_offset_eV": -0.25, "work_of_separation_J_per_m2": 1.19, "shortest_distance_across_A": 1.97, "interface_dipole_eV": 0.95, "alignment": "staggered (type II), with the lower conduction edge in Sc₂O₃ and the higher valence edge in CaO"}, "standard_errors": {}, "definitions": {"valence_offset_eV": "The film's valence edge less the substrate's.", "conduction_offset_eV": "The film's conduction edge less the substrate's.", "work_of_separation_J_per_m2": "The energy to part the interface into two relaxed slabs, with the film still strained.", "shortest_distance_across_A": "The shortest distance between an atom of the substrate and one of the film.", "interface_dipole_eV": "How far joining raises the film's levels against the substrate's, from where a common vacuum level puts them."}, "search": ["the learned potential PET-MAD, with D3's dispersion, relaxed 32 placings of 2 pairs of endings, and has a work of separation of 1.31 J/m² for this one", "CaO ends, before relaxing and in one cell of its face, in CaO, CaO at 2.4 Å", "Sc₂O₃ ends, before relaxing and in one cell of its face, in O, Sc₂ at 1.2 Å, Sc₂ at 1.5 Å, O₇ at 2.3 Å (the cut goes through a plane of O₈, and leaves it partly filled, with O)"], "other_endings": ["in the same DFT with Sc₂O₃ ending in O₂, Sc₂ at 1.2 Å, Sc₂ at 1.5 Å, O₆ at 2.3 Å (the cut goes through a plane of O₈, and leaves it partly filled, with O₂), which ranks 0.17 J/m² behind: valence offset −0.62 eV, conduction offset −0.25 eV, dipole +2.05 eV and work of separation 0.92 J/m², with a bare ionisation energy of 7.86 eV for Sc₂O₃ and Sc–O nearest across (its joined cell's furthest atom, of O, moved 0.73 Å)"], "bonding": "shortest distance across 1.97 Å (Sc–O, the film's atom first); contacts within 1.17 times their covalent radii and 0.7 Å of both atoms' shortest: Sc–O 4.4 per nm² at 1.97–2.03 Å, O–Ca 6.5 per nm² at 2.12–2.57 Å", "structure": {"cell_A": [[6.778, 6.778, 0.0], [-6.778, 6.778, 0.0], [0.0, 0.0, 53.76]], "symbols": "Ca O Ca O Ca O Ca O Ca O Ca O Ca O Ca O Ca O Ca O Ca O Ca O Ca O Ca O Ca O Ca O Ca O Ca O Ca O Ca O Ca O Ca O Ca O Ca O Ca O Ca O Ca O Ca O Ca O Ca O Ca O Ca O Ca O Ca O Ca O Ca O Ca O Ca O Ca O Ca O Ca O Ca O Ca O Ca O Ca O Ca O Ca O Ca O Ca O Ca O Ca O Ca O Ca O Ca O Ca O Ca O Ca O Ca O Ca O Ca O Ca O Ca O Ca O Ca O O Sc Sc Sc Sc O O O O O O O O O O O Sc Sc Sc Sc Sc Sc Sc Sc O O O O O O O O O O O O Sc Sc Sc Sc Sc Sc Sc Sc O O O O O O O O O O O O Sc Sc Sc Sc Sc Sc Sc Sc O O O O O O O O O O O O Sc Sc Sc Sc Sc Sc Sc Sc O O O O O O O O O O O O Sc Sc Sc Sc Sc Sc Sc Sc O O O O O O O O O O O O Sc Sc Sc Sc Sc Sc Sc Sc O O O O O O O O O O O O Sc Sc Sc Sc Sc Sc Sc Sc O O O O O O O O O O O Sc Sc Sc Sc O", "substrate_atoms": 128, "positions_from_the_learned_potential_A": [[-1.69, 5.08, 7.04], [3.39, 10.16, 7.07], [3.39, 10.17, 9.4], [-1.7, 5.08, 9.41], [-1.69, 5.08, 11.79], [-3.39, 3.39, 11.79], [-3.39, 3.39, 14.19], [-1.69, 5.08, 14.19], [-1.69, 5.08, 16.59], [-3.39, 3.39, 16.59], [-3.39, 3.39, 18.98], [-1.69, 5.08, 18.98], [-1.84, 5.08, 21.46], [3.38, 10.15, 21.21], [-2.55, 2.55, 25.35], [-1.57, 5.02, 23.8], [-1.69, 8.47, 7.04], [-3.39, 6.78, 7.07], [-3.39, 6.78, 9.4], [-1.7, 8.47, 9.41], [-1.69, 8.47, 11.79], [-3.39, 6.78, 11.79], [-3.39, 6.78, 14.19], [-1.69, 8.47, 14.19], [-1.69, 8.47, 16.59], [-3.39, 6.78, 16.59], [-3.39, 6.78, 18.98], [-1.69, 8.47, 18.98], [-1.76, 8.4, 21.45], [-3.38, 6.81, 21.18], [-3.31, 5.9, 24.85], [-2.48, 7.95, 23.99], [-5.08, 8.47, 7.04], [-0.0, 13.55, 7.07], [0.0, 13.56, 9.4], [1.69, 1.69, 9.41], [1.69, 1.69, 11.79], [0.0, 0.0, 11.79], [-0.0, 0.0, 14.19], [1.69, 1.69, 14.19], [1.69, 1.69, 16.59], [0.0, 0.0, 16.59], [-0.0, 0.0, 18.98], [1.69, 1.69, 18.98], [-5.05, 8.39, 21.38], [0.01, 0.02, 21.36], [0.02, 0.05, 23.76], [1.39, 1.94, 24.16], [1.7, 5.08, 7.04], [-0.0, 3.39, 7.07], [0.0, 3.39, 9.4], [1.69, 5.08, 9.41], [1.69, 5.08, 11.79], [0.0, 3.39, 11.79], [0.0, 3.39, 14.19], [1.69, 5.08, 14.19], [1.69, 5.08, 16.59], [0.0, 3.39, 16.59], [-0.0, 3.39, 18.98], [1.69, 5.08, 18.98], [1.67, 5.1, 21.36], [0.04, 3.41, 21.33], [-0.16, 3.41, 23.55], [1.71, 5.1, 23.92], [1.7, 8.47, 7.04], [-0.0, 6.78, 7.07], [0.0, 6.78, 9.4], [1.69, 8.47, 9.41], [1.69, 8.47, 11.79], [0.0, 6.78, 11.79], [-0.0, 6.78, 14.19], [1.69, 8.47, 14.19], [1.69, 8.47, 16.59], [0.0, 6.78, 16.59], [-0.0, 6.78, 18.98], [1.69, 8.47, 18.98], [1.75, 8.55, 21.42], [0.02, 6.83, 21.5], [-0.22, 6.79, 23.79], [2.3, 8.44, 24.39], [1.7, 11.86, 7.04], [-0.0, 10.16, 7.07], [0.0, 10.17, 9.4], [1.69, 11.86, 9.41], [1.69, 11.86, 11.79], [-0.0, 10.17, 11.79], [-0.0, 10.17, 14.19], [1.69, 11.86, 14.19], [-5.08, 5.08, 16.59], [-0.0, 10.17, 16.59], [-0.0, 10.17, 18.98], [1.69, 11.86, 18.98], [-4.96, 5.14, 21.4], [0.02, 10.13, 21.43], [0.25, 10.57, 23.72], [-5.08, 5.39, 23.65], [-1.69, 11.86, 7.04], [-3.39, 10.16, 7.07], [-3.39, 10.17, 9.4], [5.08, 5.08, 9.41], [5.08, 5.08, 11.79], [3.39, 3.39, 11.79], [3.39, 3.39, 14.19], [5.08, 5.08, 14.19], [5.08, 5.08, 16.59], [3.39, 3.39, 16.59], [3.39, 3.39, 18.98], [5.08, 5.08, 18.98], [-1.66, 11.84, 21.36], [3.35, 3.36, 21.43], [-3.42, 10.06, 23.75], [-1.69, 11.8, 23.65], [5.08, 8.47, 7.04], [3.39, 6.78, 7.07], [3.39, 6.78, 9.4], [5.08, 8.47, 9.41], [5.08, 8.47, 11.79], [3.39, 6.78, 11.79], [3.39, 6.78, 14.19], [5.08, 8.47, 14.19], [-1.69, 1.69, 16.59], [3.39, 6.78, 16.59], [3.39, 6.78, 18.98], [5.08, 8.47, 18.98], [5.05, 8.51, 21.34], [3.35, 6.76, 21.38], [3.56, 6.74, 23.66], [-1.57, 1.59, 23.6], [-0.67, 12.36, 46.72], [4.13, 8.93, 45.5], [0.87, 12.53, 45.56], [-2.06, 5.56, 45.2], [4.77, 5.21, 45.32], [-4.07, 5.02, 45.0], [-2.1, 10.13, 44.58], [4.87, 7.43, 44.69], [-0.21, 5.67, 44.63], [2.53, 8.81, 44.52], [-5.59, 7.32, 44.5], [1.34, 3.19, 44.42], [3.09, 5.52, 44.21], [-2.3, 7.08, 44.08], [-0.38, 12.06, 44.06], [-1.94, 3.63, 44.45], [-0.41, 0.46, 43.2], [2.91, 3.63, 43.44], [-0.46, 6.96, 43.12], [2.85, 10.49, 43.24], [-0.04, 3.92, 43.4], [-0.82, 10.34, 43.07], [-4.11, 6.96, 43.19], [3.16, 7.2, 43.22], [-3.73, 8.61, 42.19], [1.42, 7.0, 42.22], [-0.57, 2.27, 42.23], [1.07, 10.58, 42.25], [-0.78, 5.47, 41.9], [-3.54, 5.32, 41.98], [4.74, 6.81, 41.92], [-2.25, 10.83, 41.85], [3.18, 9.01, 41.86], [1.47, 3.99, 41.85], [-5.73, 6.91, 41.79], [-0.68, 8.62, 41.91], [1.27, 8.8, 41.07], [1.25, 2.11, 41.07], [-2.4, 9.05, 40.71], [1.48, 11.98, 40.72], [4.87, 8.59, 40.74], [1.02, 5.61, 40.72], [4.63, 5.44, 40.36], [-2.15, 5.41, 40.38], [2.69, 5.24, 39.62], [-2.33, 3.48, 39.62], [-1.96, 7.38, 39.62], [-0.2, 12.39, 39.62], [-0.13, 1.96, 39.53], [-4.17, 8.9, 39.53], [1.16, 7.45, 39.53], [1.33, 10.19, 39.53], [-3.93, 5.6, 39.2], [4.46, 7.21, 39.2], [-0.37, 5.25, 39.2], [-1.97, 10.42, 39.2], [-0.45, 7.12, 38.21], [2.94, 10.51, 38.21], [6.33, 7.12, 38.21], [2.94, 3.73, 38.21], [-0.2, 10.76, 38.21], [-0.7, 3.49, 38.21], [2.69, 6.88, 38.21], [-3.59, 7.37, 38.21], [3.02, 8.64, 37.22], [-5.36, 7.04, 37.22], [-0.54, 8.99, 37.22], [1.07, 3.82, 37.22], [-0.78, 12.28, 36.9], [3.26, 5.35, 36.9], [-2.06, 6.8, 36.89], [-2.23, 4.06, 36.89], [-3.59, 9.01, 36.81], [1.43, 10.76, 36.81], [1.06, 6.87, 36.81], [-0.7, 1.85, 36.8], [1.24, 2.04, 36.05], [1.24, 8.82, 36.05], [4.39, 9.06, 35.7], [1.48, 5.19, 35.7], [-1.91, 8.58, 35.7], [1.0, 12.45, 35.7], [-2.15, 5.43, 35.35], [4.63, 5.43, 35.35], [-4.09, 5.24, 34.59], [-2.33, 10.26, 34.59], [4.82, 7.38, 34.59], [-0.2, 5.62, 34.59], [-0.13, 8.74, 34.5], [2.61, 8.9, 34.5], [-5.62, 7.45, 34.5], [1.33, 3.41, 34.5], [2.85, 5.6, 34.17], [-2.32, 7.21, 34.17], [-0.37, 12.03, 34.17], [-1.97, 3.65, 34.17], [6.33, 7.12, 33.18], [2.94, 3.73, 33.18], [-0.45, 7.12, 33.18], [2.94, 10.51, 33.18], [-0.2, 3.98, 33.18], [-0.7, 10.27, 33.18], [-4.09, 6.88, 33.18], [3.18, 7.37, 33.18], [-3.76, 8.64, 32.19], [1.42, 7.04, 32.19], [-0.54, 2.21, 32.19], [1.07, 10.6, 32.19], [-0.78, 5.51, 31.86], [-3.51, 5.35, 31.86], [4.72, 6.8, 31.86], [-2.23, 10.84, 31.86], [3.19, 9.01, 31.77], [1.43, 3.99, 31.77], [-5.72, 6.87, 31.77], [-0.7, 8.63, 31.77], [1.24, 8.8, 31.04], [1.25, 2.06, 31.02], [-2.37, 9.05, 30.68], [1.47, 11.96, 30.7], [4.86, 8.62, 30.68], [1.0, 5.66, 30.67], [4.67, 5.45, 30.33], [-2.15, 5.37, 30.35], [2.73, 5.27, 29.61], [-2.36, 3.47, 29.53], [-1.99, 7.32, 29.63], [-0.18, 12.41, 29.41], [-0.11, 2.01, 29.45], [-4.14, 8.95, 29.41], [1.11, 7.43, 29.48], [1.34, 10.17, 29.53], [-3.97, 5.59, 29.21], [4.5, 7.25, 29.19], [-0.37, 5.2, 29.17], [-1.95, 10.45, 29.17], [-0.52, 7.03, 28.18], [2.92, 10.57, 28.05], [-0.4, 0.52, 28.2], [3.05, 3.82, 28.19], [-0.08, 10.64, 28.25], [-0.84, 3.56, 28.03], [2.74, 6.99, 28.25], [-3.65, 7.27, 28.3], [2.95, 8.68, 27.25], [-5.34, 7.16, 27.19], [-0.53, 8.9, 27.4], [1.03, 3.84, 27.13], [3.41, 5.54, 26.98], [-2.27, 6.95, 26.88], [-2.31, 4.22, 26.86], [-3.55, 9.64, 26.29], [1.29, 10.78, 26.77], [0.92, 6.76, 26.69], [-0.73, 1.85, 26.68], [1.28, 2.03, 26.12], [1.24, 8.78, 26.09], [1.8, 5.21, 25.93], [-1.91, 8.57, 25.83], [-0.26, 8.82, 24.78]], "relaxed_positions_A": [[-1.69, 5.08, 7.04], [3.39, 10.16, 7.07], [3.39, 10.17, 9.4], [-1.7, 5.08, 9.41], [-1.69, 5.08, 11.79], [-3.39, 3.39, 11.79], [-3.39, 3.39, 14.19], [-1.69, 5.08, 14.19], [-1.69, 5.08, 16.59], [-3.39, 3.39, 16.59], [-3.39, 3.39, 18.98], [-1.69, 5.08, 18.98], [-1.82, 5.09, 21.46], [3.38, 10.15, 21.23], [-2.56, 2.39, 25.51], [-1.51, 5.1, 23.76], [-1.69, 8.47, 7.04], [-3.39, 6.78, 7.07], [-3.39, 6.78, 9.4], [-1.7, 8.47, 9.41], [-1.69, 8.47, 11.79], [-3.39, 6.78, 11.79], [-3.39, 6.78, 14.19], [-1.69, 8.47, 14.19], [-1.69, 8.47, 16.59], [-3.39, 6.78, 16.59], [-3.39, 6.78, 18.98], [-1.69, 8.47, 18.98], [-1.76, 8.4, 21.42], [-3.38, 6.81, 21.19], [-3.27, 5.86, 24.84], [-2.51, 7.99, 24.07], [-5.08, 8.47, 7.04], [-0.0, 13.55, 7.07], [0.0, 13.56, 9.4], [1.69, 1.69, 9.41], [1.69, 1.69, 11.79], [0.0, 0.0, 11.79], [0.0, 0.0, 14.19], [1.69, 1.69, 14.19], [1.69, 1.69, 16.59], [0.0, 0.0, 16.59], [0.0, 0.0, 18.98], [1.69, 1.69, 18.98], [-5.06, 8.4, 21.34], [0.01, 0.02, 21.38], [0.06, 0.06, 23.76], [1.38, 1.96, 24.28], [1.7, 5.08, 7.04], [-0.0, 3.39, 7.07], [0.0, 3.39, 9.4], [1.69, 5.08, 9.41], [1.69, 5.08, 11.79], [0.0, 3.39, 11.79], [0.0, 3.39, 14.19], [1.69, 5.08, 14.19], [1.69, 5.08, 16.59], [0.0, 3.39, 16.59], [0.0, 3.39, 18.98], [1.69, 5.08, 18.98], [1.66, 5.1, 21.36], [0.04, 3.39, 21.37], [-0.18, 3.41, 23.61], [1.71, 5.09, 23.96], [1.7, 8.47, 7.04], [-0.0, 6.78, 7.07], [0.0, 6.78, 9.4], [1.69, 8.47, 9.41], [1.69, 8.47, 11.79], [0.0, 6.78, 11.79], [0.0, 6.78, 14.19], [1.69, 8.47, 14.19], [1.69, 8.47, 16.59], [0.0, 6.78, 16.59], [0.0, 6.78, 18.98], [1.69, 8.47, 18.98], [1.75, 8.55, 21.35], [0.03, 6.84, 21.48], [-0.15, 6.85, 23.79], [2.3, 8.24, 24.59], [1.7, 11.86, 7.04], [-0.0, 10.16, 7.07], [0.0, 10.17, 9.4], [1.69, 11.86, 9.41], [1.69, 11.86, 11.79], [0.0, 10.17, 11.79], [0.0, 10.17, 14.19], [1.69, 11.86, 14.19], [-5.08, 5.08, 16.59], [0.0, 10.17, 16.59], [0.0, 10.17, 18.98], [1.69, 11.86, 18.98], [-4.96, 5.13, 21.42], [0.01, 10.13, 21.45], [0.2, 10.56, 23.75], [-5.08, 5.36, 23.68], [-1.69, 11.86, 7.04], [-3.39, 10.16, 7.07], [-3.39, 10.17, 9.4], [5.08, 5.08, 9.41], [5.08, 5.08, 11.79], [3.39, 3.39, 11.79], [3.39, 3.39, 14.19], [5.08, 5.08, 14.19], [5.08, 5.08, 16.59], [3.39, 3.39, 16.59], [3.39, 3.39, 18.98], [5.08, 5.08, 18.98], [-1.65, 11.84, 21.36], [3.35, 3.36, 21.44], [-3.44, 10.06, 23.73], [-1.71, 11.76, 23.67], [5.08, 8.47, 7.04], [3.39, 6.78, 7.07], [3.39, 6.78, 9.4], [5.08, 8.47, 9.41], [5.08, 8.47, 11.79], [3.39, 6.78, 11.79], [3.39, 6.78, 14.19], [5.08, 8.47, 14.19], [-1.69, 1.69, 16.59], [3.39, 6.78, 16.59], [3.39, 6.78, 18.98], [5.08, 8.47, 18.98], [5.04, 8.51, 21.36], [3.35, 6.76, 21.38], [3.57, 6.7, 23.66], [-1.58, 1.57, 23.65], [-0.7, 12.37, 46.83], [4.1, 8.95, 45.62], [0.84, 12.55, 45.67], [-2.09, 5.58, 45.31], [4.74, 5.23, 45.43], [-4.1, 5.04, 45.11], [-2.14, 10.14, 44.69], [4.84, 7.44, 44.8], [-0.24, 5.68, 44.74], [2.5, 8.83, 44.63], [-5.62, 7.34, 44.61], [1.31, 3.21, 44.53], [3.05, 5.54, 44.33], [-2.33, 7.09, 44.19], [-0.42, 12.08, 44.17], [-1.98, 3.64, 44.57], [-0.45, 0.48, 43.31], [2.88, 3.65, 43.55], [-0.49, 6.97, 43.23], [2.82, 10.5, 43.35], [-0.07, 3.94, 43.51], [-0.85, 10.35, 43.18], [-4.14, 6.98, 43.3], [3.13, 7.22, 43.34], [-3.76, 8.63, 42.3], [1.39, 7.01, 42.33], [-0.6, 2.29, 42.34], [1.04, 10.6, 42.36], [-0.81, 5.49, 42.01], [-3.57, 5.34, 42.09], [4.7, 6.82, 42.03], [-2.29, 10.85, 41.96], [3.15, 9.02, 41.97], [1.44, 4.01, 41.96], [-5.76, 6.93, 41.9], [-0.71, 8.64, 42.02], [1.23, 8.81, 41.18], [1.21, 2.12, 41.18], [-2.43, 9.07, 40.82], [1.45, 12.0, 40.83], [4.83, 8.6, 40.85], [0.99, 5.63, 40.83], [4.59, 5.46, 40.47], [-2.18, 5.43, 40.49], [2.65, 5.26, 39.73], [-2.37, 3.49, 39.73], [-1.99, 7.39, 39.73], [-0.23, 12.41, 39.73], [-0.16, 1.98, 39.64], [-4.2, 8.91, 39.64], [1.12, 7.46, 39.64], [1.3, 10.2, 39.64], [-3.96, 5.62, 39.31], [4.42, 7.22, 39.31], [-0.4, 5.27, 39.31], [-2.0, 10.44, 39.31], [-0.48, 7.14, 38.32], [2.9, 10.53, 38.32], [6.3, 7.14, 38.32], [2.91, 3.75, 38.32], [-0.24, 10.77, 38.32], [-0.73, 3.5, 38.32], [2.66, 6.89, 38.32], [-3.63, 7.38, 38.32], [2.99, 8.66, 37.34], [-5.39, 7.05, 37.34], [-0.57, 9.01, 37.34], [1.03, 3.84, 37.34], [-0.81, 12.3, 37.01], [3.23, 5.36, 37.01], [-2.09, 6.81, 37.01], [-2.26, 4.07, 37.01], [-3.62, 9.02, 36.92], [1.4, 10.78, 36.92], [1.02, 6.88, 36.92], [-0.73, 1.86, 36.92], [1.21, 2.06, 36.16], [1.21, 8.83, 36.16], [4.36, 9.07, 35.81], [1.45, 5.2, 35.81], [-1.94, 8.59, 35.81], [0.97, 12.46, 35.81], [-2.18, 5.44, 35.46], [4.6, 5.44, 35.46], [-4.12, 5.26, 34.7], [-2.37, 10.27, 34.7], [4.79, 7.39, 34.7], [-0.23, 5.63, 34.7], [-0.16, 8.75, 34.61], [2.58, 8.91, 34.61], [-5.65, 7.46, 34.61], [1.3, 3.42, 34.61], [2.82, 5.62, 34.28], [-2.35, 7.22, 34.28], [-0.4, 12.05, 34.28], [-2.0, 3.66, 34.28], [6.29, 7.14, 33.29], [2.9, 3.75, 33.29], [-0.48, 7.14, 33.29], [2.91, 10.53, 33.29], [-0.24, 4.0, 33.29], [-0.73, 10.28, 33.29], [-4.12, 6.89, 33.29], [3.15, 7.38, 33.29], [-3.79, 8.66, 32.3], [1.39, 7.05, 32.3], [-0.57, 2.23, 32.3], [1.03, 10.61, 32.3], [-0.81, 5.52, 31.97], [-3.55, 5.36, 31.97], [4.69, 6.81, 31.97], [-2.26, 10.85, 31.97], [3.16, 9.02, 31.88], [1.4, 4.0, 31.89], [-5.75, 6.88, 31.88], [-0.73, 8.64, 31.88], [1.21, 8.82, 31.14], [1.22, 2.07, 31.13], [-2.41, 9.06, 30.78], [1.46, 11.99, 30.78], [4.83, 8.64, 30.77], [0.96, 5.68, 30.78], [4.63, 5.46, 30.43], [-2.19, 5.4, 30.43], [2.68, 5.27, 29.71], [-2.39, 3.5, 29.62], [-2.01, 7.35, 29.71], [-0.22, 12.4, 29.54], [-0.15, 2.03, 29.56], [-4.2, 8.95, 29.57], [1.1, 7.44, 29.6], [1.32, 10.2, 29.63], [-3.98, 5.64, 29.29], [4.47, 7.24, 29.29], [-0.39, 5.2, 29.26], [-1.99, 10.45, 29.27], [-0.54, 7.05, 28.3], [2.9, 10.62, 28.13], [-0.42, 0.51, 28.33], [2.97, 3.79, 28.32], [-0.12, 10.65, 28.35], [-0.86, 3.56, 28.11], [2.7, 6.96, 28.34], [-3.64, 7.36, 28.29], [2.92, 8.69, 27.41], [-5.4, 7.1, 27.34], [-0.55, 8.91, 27.5], [1.02, 3.84, 27.13], [3.36, 5.44, 27.03], [-2.18, 6.84, 26.95], [-2.33, 4.15, 26.9], [-3.58, 9.21, 26.78], [1.25, 10.79, 26.87], [0.95, 6.79, 26.88], [-0.76, 1.81, 26.81], [1.24, 1.97, 26.24], [1.21, 8.78, 26.22], [1.73, 5.28, 25.98], [-1.9, 8.5, 25.92], [-0.25, 8.82, 24.87]], "largest_force_eV_per_A": 0.053}, "notes_on_the_results": {"warnings": ["In the slab of Sc₂O₃, the elements' potentials have shifted from the bulk's by amounts that differ by 0.26 eV, and their mean places its edges.", "Sc₂O₃'s bare levels, and so the dipole, are those of its partly filled plane, and may be far from a real surface's. So may the line-up, where the crystals hardly bond.", "The joined cell has rearranged, moving an atom of Ca in CaO by 2.2 Å, and another search could end elsewhere.", "The crystals have begun to react or mix, and the values include that. These atoms have lost at least half of their shortest bonds to their own crystal, and are bonded to the other: 1 Ca of CaO (from O to O).", "Alone, the slab of Sc₂O₃ has rearranged, moving an atom of O by 1.7 Å. Its bare levels are that slab's, and the work is measured against it."]}, "run_times": ["structure search with the learned potential PET-MAD and D3 (288 atoms): 884 s on 16 vCPUs (AMD EPYC).", "r²SCAN+rVV10 potentials and edges of a bulk crystal in our DFT code, 2 runs (2 to 40 atoms): 4 to 10 s each on 16 vCPUs (AMD EPYC, Intel Xeon).", "HSE06 band edges of a bulk crystal in our DFT code (2 atoms): 9 s on 16 vCPUs (AMD EPYC).", "HSE06 band edges of a bulk crystal in our DFT code (40 atoms): 41 s on 60 vCPUs (AMD EPYC).", "r²SCAN+rVV10 relaxation of a slab in our DFT code, 5 runs (128 to 288 atoms): 80 to 1,788 s each on 16 vCPUs (AMD EPYC, Intel Xeon).", "r²SCAN+rVV10 single point of a slab in our DFT code, 5 runs (128 to 288 atoms): 32 to 418 s each on 16 vCPUs (AMD EPYC, Intel Xeon)."]}